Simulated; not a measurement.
{"property": "energy of slip along a plane", "host": "Pb", "host_structure": "fcc", "slip": "slip by 1/2[1 -1 0] on (1 1 0)", "series": ["The slip by 1/2[1 -1 0] on (1 1 0) in fcc crystals", "Slip in fcc Pb"], "definition": "It's the generalised stacking-fault energy: the excess over the perfect crystal, for each unit of area, as the crystal above a plane slips on that below. Its highest value is the unstable fault energy, and isn't a dislocation's Peierls barrier. On the straight path the atoms and the cell relax only along the normal. Its second half mirrors its first. No atom relaxes along the vector, and the plane keeps its smallest cell, so a lower route may exist.", "method": "r²SCAN, with plane waves and PAW, in a leaning periodic cell of 12 atoms with no vacuum, and one slip plane in its 21 Å. The learned potential PET-MAD mapped 143 shifts, up to 1.2 Å to either side of the straight path. It found no route over 4% lower, and r²SCAN's top fell by under 2% when it was shaken and freed sideways. The plane waves faded out smoothly about a cutoff of 330 eV, with Gaussian smearing of 0.2 eV, and energies are taken to zero width. It was relaxed on 24×17×4 (generalised) k-points, and its energy is on 34×24×6 (generalised). The DFT code's search for lower electronic states ran on each final structure, and included magnetic ones. PBEsol, RPBE and LDA repeated the highest points as single points on r²SCAN's structures, at 300, 300 and 300 eV. The structures were scaled by 0.988 for PBEsol, 1.022 for RPBE and 0.977 for LDA, which brings the pure host to that functional's own volume. There is no spin–orbit coupling, and no vibration or temperature. Neighbours are listed out to 4.31 Å, or to 1.22 times the nearest one's distance if that is more.", "known_errors": "The energy of slip hasn't been checked against measurements. Cells half as long again moved six curves' tops by 0.3% on average. A search on a wider grid, with about four times the points, found no lower unbroken path for any of 20 curves drawn at random.", "geometry_r2SCAN": {"vector_in_the_printed_cells_ang": [3.532, 0.0, 0.0], "its_length_ang": 3.532, "gap_between_the_atomic_planes_ang": 1.766}, "straight_path": {"highest_energy_mJ_per_m2": {"r2SCAN": 125, "PBEsol": 179, "RPBE": 150, "LDA": 174}, "agreement": "The methods agree on the sign. They span 54, or 34% of their mean size.", "its_share_of_the_vector": 0.5, "steepest_slope_r2SCAN_GPa": 1.16, "curve_r2SCAN": {"share_of_the_vector": [0.083, 0.167, 0.25, 0.333, 0.417, 0.5], "energy_mJ_per_m2": [13.0, 42.9, 76.0, 103, 120, 125], "restoring_stress_GPa": [0.82, 1.12, 1.03, 0.73, 0.37, 0.0], "expansion_along_the_normal_ang": [0.0, 0.02, 0.06, 0.09, 0.12, 0.13], "shortest_distance_across_the_plane_ang": ["Pb–Pb 3.42", "Pb–Pb 3.37", "Pb–Pb 3.34", "Pb–Pb 3.33", "Pb–Pb 3.33", "Pb–Pb 3.33"]}, "at_the_highest_point_r2SCAN": {"on_the_coarser_mesh_mJ_per_m2": 125, "nearest_inequivalent_atoms": [{"element": "Pb", "height_ang": -4.51, "neighbours_ang": "1 Pb at 3.414, 4 Pb at 3.496, 1 Pb at 3.503, 2 Pb at 3.532, 4 Pb at 3.567", "bader_charge_e": -0.01}, {"element": "Pb", "height_ang": -2.68, "neighbours_ang": "4 Pb at 3.443, 1 Pb at 3.526, 2 Pb at 3.532, 4 Pb at 3.567, 2 Pb at 4.172", "bader_charge_e": 0.03}, {"element": "Pb", "height_ang": -1.1, "neighbours_ang": "2 Pb at 3.328, 1 Pb at 3.414, 4 Pb at 3.443, 2 Pb at 3.532, 2 Pb at 4.172", "bader_charge_e": -0.02}], "cell_ang": [[3.532, 0.0, 0.0], [0.0, 4.995, 0.0], [-1.766, 0.0, 21.326]], "atoms_ang": ["Pb 1.766 2.498 0.819", "Pb 0.000 0.000 2.580", "Pb 1.766 2.498 4.390", "Pb 0.000 0.000 6.083", "Pb 1.766 2.498 7.917", "Pb 0.000 0.000 9.497", "Pb 0.000 2.498 11.696", "Pb 1.766 0.000 13.276", "Pb 0.000 2.498 15.110", "Pb 1.766 0.000 16.803", "Pb 0.000 2.498 18.613", "Pb 1.766 0.000 20.374"]}}, "perfect_crystal_r2SCAN": {"space_group": "Fm-3m (225)", "unstrained_cell_to_which_the_indices_refer": {"a_ang": 4.995, "b_ang": 4.995, "c_ang": 4.995, "alpha": 90.0, "beta": 90.0, "gamma": 90.0}, "bulk_modulus_at_fixed_shape_and_sites_GPa": 44, "atoms": [{"element": "Pb", "neighbours_ang": "12 Pb at 3.532", "bader_charge_e": 0.0}]}, "run_times": ["r²SCAN relaxation of the perfect crystal, in the DFT code (1 atoms): 9 s on 8 vCPUs (AMD EPYC).", "a search of paths of slip on the learned potential PET-MAD (7 atoms): 27 s on 16 vCPUs (AMD EPYC).", "r²SCAN single points of the perfect crystal, in the DFT code (12 atoms): 419 s on 8 vCPUs (AMD EPYC 9755).", "r²SCAN relaxations and single points along a slip, in the DFT code (12 atoms): 3,995 s on 16 vCPUs (AMD EPYC 9755).", "r²SCAN relaxations and single points along a slip, in the DFT code, in which at least one calculation stopped for want of memory (12 atoms): 1,363 s on 16 vCPUs (AMD EPYC 9755).", "PBEsol search for the perfect crystal's volume, in the DFT code (1 atoms): 9 s on 8 vCPUs (Intel Xeon).", "PBEsol single points on r²SCAN's structures, in the DFT code (12 atoms): 440 s on 16 vCPUs (AMD EPYC 9755).", "RPBE search for the perfect crystal's volume, in the DFT code (1 atoms): 13 s on 8 vCPUs (Intel Xeon).", "RPBE single points on r²SCAN's structures, in the DFT code (12 atoms): 372 s on 16 vCPUs (AMD EPYC 9755).", "LDA search for the perfect crystal's volume, in the DFT code (1 atoms): 8 s on 8 vCPUs (Intel Xeon).", "LDA single points on r²SCAN's structures, in the DFT code (12 atoms): 281 s on 16 vCPUs (AMD EPYC 9755)."]}